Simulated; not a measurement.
{"formula": "Rh2RuO6", "space_group": "P4_2/mnm", "property": "a calculation that gave no result", "of": {"calculation": "magnetocrystalline anisotropy", "settings": {"functional": "r2SCAN", "self-consistent": false}}, "method": {"name": "magnetocrystalline anisotropy, for the crystal as relaxed in r²SCAN", "program": "dft"}, "notes": ["The remaining notes are on the crystal's structure and ground state.", "Without a U, r²SCAN can turn an insulating oxide or halide with moments into a metal.", "r²SCAN can give a metal moments that are too large, or that the real one lacks, and can choose the wrong order."], "caution": "The crystal's structure or ground state is in some doubt; see the notes after the results.", "structure": {"cell": {"a": 4.487, "c": 9.278}, "sites": [["Rh", "4e", 0, 0, 0.333], ["Ru", "2a", 0, 0, 0], ["O", "4f", 0.3015, 0.3015, 0], ["O", "8j", 0.3088, 0.3088, 0.3352]], "relaxed_in": "r²SCAN", "starting_structure": "a guess, made by putting other elements into another crystal's structure, and relaxing or resizing it with learned potentials"}, "ground_state": {"method": "r²SCAN", "program": "dft", "energy_above_hull_meV_per_atom": 0, "magnetic_order": "ferrimagnetic", "kind_of_order_is_decided_in_this_method": false}, "notes_on_the_results": {"notes": ["The anisotropy is not settled, since the spins' response to spin–orbit coupling could not be solved.", "The remaining notes are on the crystal's structure and ground state.", "The magnetic order is undecided, since the lowest states are too close to rank with confidence."]}, "run_times": {"this_calculation": ["r²SCAN single point with force-theorem magnetic anisotropy, stopped by an error (18 atoms, 216 k-points, spin-polarised): 45 s on 16 vCPUs (AMD EPYC)."]}}